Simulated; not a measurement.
{"formula": "MgGa", "space_group": "Cmcm", "property": "Bader charges", "method": {"name": "r²SCAN, with Bader's analysis of the density", "program": "our DFT code", "known_error": "In our tests on over 100 crystals, our DFT code's and VASP's mean charges of an element differed by 0.01 e in the median, and by about 0.3 e at most, in perchlorates, where our DFT code's match a calculation with all the electrons."}, "notes": ["A Bader charge is not an oxidation state: in a salt it's usually smaller, and in an alloy it also counts how the atoms share the space.", "Our own script averages the atoms' charges, and gives any maximum of the density on a bond between two like atoms of a non-metal or metalloid to those atoms.", "Electrons between the atoms, as in an electride, count as an atom's unless the density has a maximum there."], "values": {"mean_charges_e": {"Mg": 1.53, "Ga": -1.53}, "mean_basin_volumes_Å3": {"Mg": 7.3, "Ga": 32.2}}, "structure": {"cell": {"a": 3.99, "b": 9.687, "c": 4.091}, "sites": [["Mg", "4c", 0, 0.1411, 0.25], ["Ga", "4c", 0, 0.4232, 0.25]], "relaxed_in": "r²SCAN", "starting_structure": "a guess, made by putting other elements into another crystal's structure, and relaxing or resizing it with learned potentials"}, "ground_state": {"method": "r²SCAN", "program": "our DFT code", "energy_above_hull_meV_per_atom": 0, "magnetic_order": "none"}, "run_times": {"this_property": ["Our DFT code, r²SCAN single point with Bader charges (4 atoms, 2,646 k-points): 15 s on 4 vCPUs (AMD EPYC)."]}}